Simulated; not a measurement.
{"reaction": "Rh(cod)Cp + HCOOH → Rh(HCOO)(cod) + CpH", "what": "Protolysis in the gas: the HCOO of HCOOH takes the place of Cp on Rh, and that leaves with its H.", "abbreviations": {"cod": "1,5-cyclooctadiene, C8H12", "CpH": "cyclopentadiene, C5H6", "Cp": "cyclopentadienyl, C5H5", "HCOO": "formate"}, "about": "One reaction of two uncharged molecules in the gas. The first is a precursor for atomic layer or chemical vapour deposition, a fragment of one or the product of its earlier exchanges, and the other a co-reactant, etchant, by-product or radical that it may meet. Such reactions run where doses overlap, and are only analogues of those on a surface. The reaction was listed by rule, so the same pair may react faster in another way, and its molecules may never have been made. Each is taken as a monomer, though some, such as BH3 and many of Al's, dimerise. Formulas show which atoms are joined, and no multiple bonds.", "method": {"program": "PySCF 2.15.1, in Gaussian basis sets with density fitting. Elements beyond Kr have scalar-relativistic core potentials, and lighter ones no relativity.", "search": "The learned potential OrbMol-v2 searched each molecule's shapes, conformers and spins. It sought the path from random guesses with the bonds half made, and by drawing the free molecules together, and followed each saddle down on both sides. Isomers of one complex are taken to interconvert freely.", "structures": "The lowest few forms of each molecule and the lowest path's saddles were relaxed in ωB97X-D3(BJ), in def2-TZVP with def2-SVP on C and H. So were that path's intermediates, and the reactants' complex and the deepest one where the potential binds them by over 34 kJ/mol, in one whole spin. That functional also gave the harmonic vibrations (by finite differences), the dipoles, the Mayer bond orders and the Hirshfeld charges, whose free atoms are spherical, spin-restricted Hartree–Fock ones.", "energies": "Single points on those structures in def2-TZVPD, with no counterpoise correction. ωB97M-V is the main method, and each molecule has the spin that is lowest in it. Open shells are unrestricted, and so is a singlet saddle, pair's complex or molecule with a partly filled d shell, where ωB97X-D3(BJ) finds that lower. Those states were tested for stability only in that functional, from which the others start. The d⁰ molecules of Cr, Ru and Os were tested too, unless a doubt says otherwise, but are taken as open shells only where all four functionals prefer that by 8 kJ/mol or more, since exact exchange favours it. Other singlet molecules are restricted and untested. r²SCAN has no exact exchange, and usually puts barriers too low. Spin–orbit coupling is left out, but for the levels of free O, OH and halogen atoms, which are from separate first-order PBE0 runs in our DFT code.", "thermal_terms": "Ideal gases at 1 bar, of rigid rotors with unscaled harmonic vibrations, each in one conformer. The entropy of modes under about 100 cm⁻¹ is damped by Grimme's formula. All the methods share these terms.", "rates": "Transition-state theory from the free reactants over each saddle, with Eckart's tunnelling. That is in series with their meeting, as hard spheres 5 Å across, and with the products' parting, by detailed balance with such a meeting (or for a single product, with its falling apart at kT/h). They're forward rates, in the limit of high pressure, with any complex in a steady state. An error of 10 kJ/mol changes one eightfold at 300 °C. The shared entropies' error can be tenfold too, and isn't in the spread."}, "known_errors": ["Against measurements on small molecules, ωB97M-V missed three of our five marks. Its reaction enthalpies are off by 7 kJ/mol on average (8%) in 27 cases with no transition metal, which passed, and by 20 (24%) in 14 with one, which missed. Its 16 rates of abstraction are off threefold on average, which passed. Its 12 other rates are off twentyfold, and their changes between like cases by 106%, which missed. The worst are its only two of transition metals: Ti(NMe2)4 with NH3 is ten million times too slow, for no known reason, and Fe(CO)4 with H2, which changes spin, 20,000 times too fast. Its 20 activation energies are off by 7 kJ/mol (42%), which missed. In that order CCSD(T), which lacks that Ti case, is off by 6%, 16%, elevenfold, eightfold and 21%. Four more cases have no calculated rate. Nearly all the rates are of silanes and germanes, and none is of Mo, W, Ru, Rh or Ir, nor of an exchange between centres, a silylation, an addition to an oxo or a transfer of O.", "In 47 random cases with a rate, most of them small, a separate search from other random starts gave one over ten times higher in 1 (2%), by 300,000 times, and over ten times lower in 2.", "DFT refines only the potential's lowest saddle for a stage, unless that fails. "], "molecules": {"Rh(cod)Cp": {"spin": "singlet", "reacting_bonds": ["Rh–C 2.22 Å, order 0.43; summed over that group's 5 donor atoms, 1.81"], "charges_e": ["Rh +0.35"], "dipole_D": 0.19, "symmetry_number": 1}, "HCOOH": {"spin": "singlet", "reacting_bonds": ["H–O 0.97 Å, order 0.95"], "dipole_D": 1.52, "symmetry_number": 1}, "Rh(HCOO)(cod)": {"spin": "singlet", "reacting_bonds": ["Rh–O 2.14 Å, order 0.39; summed over that group's 2 donor atoms, 0.78"], "charges_e": ["Rh +0.37"], "dipole_D": 2.69, "symmetry_number": 2}, "CpH": {"spin": "singlet", "reacting_bonds": ["H–C 1.11 Å, order 0.92"], "dipole_D": 0.49, "symmetry_number": 2}}, "reaction_enthalpy_at_298_K_kJ_mol": {"ωB97M-V": 67.7, "PW6B95-D3(BJ)": 69.6, "PBE0-D3(BJ)": 73.9, "r²SCAN-D4": 61.4, "range": "12.5 kJ/mol, 18% of their mean size", "signs": "agree"}, "of_which_zero_point_kJ_mol": -3.3, "reaction_entropy_at_298_K_J_mol_K": 4.0, "ωB97M-V_reaction_free_energy_at_1_bar_kJ_mol": {"100 °C": 66.2, "200 °C": 65.7, "300 °C": 65.3, "400 °C": 64.8}, "paths": [{"whole_spin": "singlet", "tries": 160, "path": "The lowest found. A lower one may exist.", "stages": [{"saddle_between": "the reactants' complex and the products' complex, by descents on the potential, whose saddle is like this one", "imaginary_mode_cm-1": "1471i", "enthalpy_over_the_free_reactants_at_298_K_kJ_mol": {"ωB97M-V": 102.7, "PW6B95-D3(BJ)": 102.0, "PBE0-D3(BJ)": 91.1, "r²SCAN-D4": 71.8, "range": "30.9 kJ/mol, 34% of their mean size", "signs": "agree"}, "of_which_zero_point_kJ_mol": -10.4, "entropy_at_298_K_J_mol_K": -177.2, "parting": ["Rh–C 2.32 Å, order 0.38; summed over that group's 5 donor atoms, 0.71", "H–O 1.24 Å, order 0.44"], "forming": ["Rh–O 2.13 Å, order 0.28", "H–C 1.40 Å, order 0.45"], "charge_on_the_first_reactants_atoms_e": 0.11, "structure_Å": "Rh 0.00 0.00 0.00; C -0.82 -1.24 1.51; H -1.22 -0.55 2.26; C -1.55 -1.40 0.32; H -2.48 -0.82 0.24; C -1.45 -2.57 -0.63; H -1.98 -3.45 -0.23; H -1.96 -2.28 -1.56; C 0.01 -2.91 -0.95; H 0.08 -3.37 -1.95; H 0.41 -3.67 -0.26; C 0.90 -1.68 -0.91; H 1.27 -1.35 -1.89; C 1.65 -1.28 0.21; H 2.56 -0.71 0.02; C 1.61 -1.95 1.57; H 2.07 -1.25 2.29; H 2.24 -2.86 1.57; C 0.18 -2.27 2.03; H -0.12 -3.27 1.71; H 0.14 -2.28 3.13; C 1.36 1.45 -1.21; H 1.79 0.67 -1.84; C 1.83 1.81 0.07; H 2.58 1.29 0.66; C 1.26 3.08 0.42; H 1.74 3.76 1.14; C 0.51 3.53 -0.75; H -0.05 4.46 -0.81; C 0.54 2.54 -1.70; H 0.02 2.55 -2.66; O -1.58 1.37 0.37; C -1.73 2.18 1.31; H -2.77 2.45 1.58; O -0.82 2.74 1.98; H 0.21 2.77 1.28"}], "lowest_complexes_found": [{"what": "the reactants' complex", "enthalpy_over_the_free_reactants_at_298_K_kJ_mol": {"ωB97M-V": -33.6, "PW6B95-D3(BJ)": -32.4, "PBE0-D3(BJ)": -32.5, "r²SCAN-D4": -34.2, "range": "1.8 kJ/mol, 5% of their mean size", "signs": "agree"}, "entropy_at_298_K_J_mol_K": -164.5, "parting": ["Rh–C 2.20 Å, order 0.46; summed over that group's 5 donor atoms, 1.88", "H–O 0.99 Å, order 0.87"], "forming": ["Rh–O 3.49 Å, order 0.00", "H–C 2.65 Å, order 0.00"], "charge_on_the_first_reactants_atoms_e": 0.04}]}], "rates": {"°C": [100, 200, 300, 400], "log10_rate_constant_cm3_per_molecule_and_s": {"ωB97M-V": [-29.4, -26.5, -24.5, -23.1], "PW6B95-D3(BJ)": [-29.4, -26.5, -24.5, -23.1], "PBE0-D3(BJ)": [-27.9, -25.3, -23.5, -22.2], "r²SCAN-D4": [-25.3, -23.2, -21.8, -20.8], "range": [4.1, 3.3, 2.7, 2.3]}, "ωB97M-V_log10_chance_per_collision": [-20.0, -17.1, -15.2, -13.8], "ωB97M-V_limited_at_300_°C_by": "a saddle", "ωB97M-V_tunnelling_factor_at_the_highest_saddle": [4.5, 2.5, 1.8, 1.6]}, "doubts": ["Some of these results are doubtful; see the notes after them."], "notes_on_the_results": {"doubts": ["On the potential the singlet saddle's descent towards the reactants stops in a strained form, about 84 kJ/mol over them. The way between the two wasn't sought, so the barrier may be higher."]}, "run_times": ["search over shapes, conformers and spins, with the learned potential OrbMol-v2, 2 runs (25 to 31 atoms): 136 to 213 s each on 16 vCPUs (AMD EPYC).", "ωB97X-D3(BJ) relaxations and vibrations, and single points in four functionals, in PySCF, 2 runs (25 to 31 atoms): 1,866 to 2,997 s each on 16 vCPUs (AMD EPYC, Intel Xeon).", "search over shapes, conformers and spins, with the learned potential OrbMol-v2, 2 runs (5 to 11 atoms): 20 to 21 s each on 4 vCPUs (AMD EPYC).", "ωB97X-D3(BJ) relaxations and vibrations, and single points in four functionals, in PySCF, 2 runs (5 to 11 atoms): 63 to 154 s each on 4 vCPUs (AMD EPYC).", "search for a reaction's path, with the learned potential OrbMol-v2, 2 runs (36 atoms): 1,537 to 2,220 s each on 16 vCPUs (AMD EPYC, Intel Xeon).", "ωB97X-D3(BJ) saddle search and vibrations, and single points in four functionals, in PySCF (36 atoms): 6,164 s on 16 vCPUs (AMD EPYC).", "ωB97X-D3(BJ) relaxation of a complex, its vibrations, and single points in four functionals, in PySCF (36 atoms): 9,566 s on 16 vCPUs (Intel Xeon)."]}